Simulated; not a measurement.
{"material": "I4₁/amd HfSiO₄(101) on Fm-3m K₂O(110)", "family": "junctions of semiconductors and insulators", "design": {"substrate": "K2O", "film": "HfSiO4", "fit": 1}, "method": "One abrupt interface between two stoichiometric slabs in vacuum, at 0 K, with the film strained to the substrate. Indices are on the axes of each space group's standard setting. Each crystal was relaxed beforehand in r²SCAN+rVV10 in VASP. The learned potential PET-MAD ranked its faces and endings, and with D3 chose the arrangement, and but for magnetic metals and some other magnets set the film's thinning and inner displacements and each slab's far face, which DFT holds as they are. r²SCAN+rVV10 in our DFT code (PAW, 480 eV, dipole correction) relaxed up to 6 Å on each side of the interface, and the same atoms of each slab alone, for up to three pairs of endings. The values are those of the pair with the highest work of separation less the cost of its two cuts, which is the potential's less what the bare slabs gain in DFT. Band edges are those of the unstrained bulk crystals in HSE06, plus any spin–orbit shift from r²SCAN in VASP, lined up by the atoms' potentials in each slab's middle, and followed to the interface along any field there.", "check_against_measurements": {"summary": "The valence offsets were compared with published measurements on 103 pairs, whatever face was measured, and the conduction offsets on 40, many of them derived from measured gaps. They were 0.91 and 0.93 eV off (root mean square). Half of the valence offsets were within 0.38 eV, but 19 missed by over 1 eV, and the worst by 3.9 eV. Sorted afterwards, those with a face that is said to be made neutral by a partly filled plane, or with a warning of a field, did no better than predicting no change, and those with a gap of over 6 eV were about 1.2 eV off. The work and the dipole are unchecked. About a fifth of the library was added after this comparison: most of its magnets, ordered alloys and semimetals, every crystal of over 24 atoms, and those with Pr, Nd or a noble gas.", "properties": {"valence offset": {"bar": "missed, with a mean error in a change of 0.92 eV, against a bar of 0.35 and 1.76 for predicting no change", "least_change_taken_as_resolved": "0.95 eV"}, "conduction offset": {"bar": "missed, with a mean error in a change of 0.70 eV, against a bar of 0.35 and 1.42 for predicting no change", "least_change_taken_as_resolved": "0.95 eV"}}}, "known_limit": "Our DFT code often warns that a k-mesh, which is shifted off Γ, lacks the crystal's symmetry. For 107 bulk crystals with that warning, the HSE06 gaps were within 0.1 eV of VASP's. Its effect on the slabs is untested.", "warnings": ["Nothing tests how far the two crystals would react in time, or whether this interface could be grown. Other faces, endings or oxygen contents can give very different values."], "caution": "Some of these results are doubtful; see the notes after them.", "substrate": {"formula": "K2O", "space_group": "Fm-3m", "lattice_lengths_A": [6.331, 6.331, 6.331], "face": "(110)", "cells_in_the_ending": 1, "outer_planes_before_relaxing": "K₂O, K₂O at 2.2 Å", "on_the_relaxed_bare_face": "each element's outermost atom lies at a depth of 0.0 Å for K and 0.3 Å for O", "hse06_gap_eV": 3.22, "r2scan_rvv10_gap_without_spin_orbit_coupling_eV": 2.21, "spin_orbit_coupling_included": false, "bare_ionisation_energy_eV": 3.22, "bare_electron_affinity_eV": 0.0}, "film": {"formula": "HfSiO4", "space_group": "I4_1/amd", "lattice_lengths_A": [6.557, 6.557, 5.963], "face": "(101)", "cells_in_the_ending": 1, "outer_planes_before_relaxing": "Hf, O₃ at 0.4 Å, SiO at 1.1 Å, SiO at 2.2 Å", "on_the_relaxed_bare_face": "each element's outermost atom lies at a depth of 0.0 Å for O, 0.3 Å for Hf and 0.8 Å for Si", "note": "The lattice lengths are the unstrained crystal's, and the bare levels the strained film's.", "hse06_gap_eV": 7.29, "r2scan_rvv10_gap_without_spin_orbit_coupling_eV": 6.06, "spin_orbit_coupling_included": true, "bare_ionisation_energy_eV": 7.52, "bare_electron_affinity_eV": 0.23}, "fit": "2 cells of HfSiO₄(101) on 2 of K₂O(110), with [010] along [001], in 56.7 Å² and 174 atoms; the film is strained by +1.0% and −3.4% in the plane and +0.6% along its normal", "values": {"valence_offset_eV": -1.57, "conduction_offset_eV": 2.51, "work_of_separation_J_per_m2": 2.58, "shortest_distance_across_A": 1.94, "interface_dipole_eV": 2.74, "alignment": "straddling (type I), with the lower conduction edge in K₂O and the higher valence edge in K₂O"}, "standard_errors": {}, "definitions": {"valence_offset_eV": "The film's valence edge less the substrate's.", "conduction_offset_eV": "The film's conduction edge less the substrate's.", "work_of_separation_J_per_m2": "The energy to part the interface into two relaxed slabs, with the film still strained.", "shortest_distance_across_A": "The shortest distance between an atom of the substrate and one of the film.", "interface_dipole_eV": "How far joining raises the film's levels against the substrate's, from where a common vacuum level puts them."}, "search": ["the learned potential PET-MAD, with D3's dispersion, relaxed 32 placings, and has a work of separation of 2.67 J/m² for this one", "K₂O ends, before relaxing and in one cell of its face, in K₂O, K₂O at 2.2 Å", "HfSiO₄ ends, before relaxing and in one cell of its face, in Hf, O₃ at 0.4 Å, SiO at 1.1 Å, SiO at 2.2 Å"], "other_endings": [], "bonding": "shortest distance across 1.94 Å (Hf–O, the film's atom first); contacts within 1.17 times their covalent radii and 0.7 Å of both atoms' shortest: Hf–O 3.5 per nm² at 1.94–1.97 Å, O–K 24.7 per nm² at 2.38–3.09 Å, Si–K 3.5 per nm² at 3.05–3.30 Å", "structure": {"cell_A": [[0.0, 6.331, 0.0], [-8.954, 0.0, 0.0], [0.0, 0.0, 53.76]], "symbols": "K K O K K O K K O K K O K K O K K O K K O K K O K K O K K O K K O K K O K K O K K O K K O K K O K K O K K O Hf O O O O Si Si O O O O Hf Hf O O O O Si Si O O O O Hf Hf O O O O Si Si O O O O Hf Hf O O O O Si Si O O O O Hf Hf O O O O Si Si O O O O Hf Hf O O O O Si Si O O O O Hf Hf O O O O Si Si O O O O Hf Hf O O O O Si Si O O O O Hf Hf O O O O Si Si O O O O Hf Hf O O O O Si Si O O O O Hf", "substrate_atoms": 54, "positions_from_the_learned_potential_A": [[-2.24, 1.49, 6.5], [-2.23, 4.84, 6.5], [-4.48, 6.33, 6.78], [-4.48, 4.73, 8.83], [-4.48, 1.6, 8.83], [-2.24, 3.17, 8.69], [-2.24, 1.58, 11.04], [-2.24, 4.75, 11.04], [-4.48, 0.0, 11.04], [-4.48, 4.75, 13.28], [-4.48, 1.58, 13.28], [-2.24, 3.17, 13.28], [-2.24, 1.58, 15.52], [-2.24, 4.75, 15.52], [-4.48, 0.0, 15.52], [-4.48, 4.75, 17.76], [-4.48, 1.58, 17.76], [-2.24, 3.17, 17.76], [-2.21, 1.56, 19.93], [-2.26, 4.78, 19.95], [-4.5, 6.32, 20.09], [-4.44, 4.59, 22.39], [-4.43, 1.74, 22.2], [-2.14, 3.17, 21.95], [-3.06, 0.6, 24.91], [-1.68, 3.7, 24.46], [-4.25, 3.04, 24.58], [-6.71, 1.49, 6.5], [-6.71, 4.84, 6.5], [-0.0, 6.33, 6.78], [-8.95, 4.73, 8.83], [-0.0, 1.6, 8.83], [-6.72, 3.17, 8.69], [-6.72, 1.58, 11.04], [-6.72, 4.75, 11.04], [0.0, 0.0, 11.04], [0.0, 4.75, 13.28], [0.0, 1.58, 13.28], [-6.72, 3.17, 13.28], [-6.72, 1.58, 15.52], [-6.72, 4.75, 15.52], [0.0, 0.0, 15.52], [0.0, 4.75, 17.76], [0.0, 1.58, 17.76], [-6.72, 3.17, 17.76], [-6.76, 1.58, 20.03], [-6.67, 4.74, 20.01], [-8.92, 0.0, 19.95], [-8.93, 4.76, 22.08], [-0.06, 1.56, 22.28], [-6.82, 3.15, 22.24], [-6.83, 1.66, 24.8], [-6.91, 4.53, 24.71], [-8.94, 6.19, 24.46], [-5.71, 6.3, 47.01], [-5.41, 1.89, 47.25], [-5.4, 4.38, 47.26], [-3.65, 6.3, 46.73], [-7.63, 6.3, 46.36], [-0.33, 6.3, 46.45], [-3.75, 6.3, 45.16], [-5.4, 6.3, 45.0], [-0.52, 6.31, 44.78], [-3.06, 1.16, 44.33], [-3.04, 5.12, 44.33], [-7.29, 6.31, 44.02], [-1.75, 6.31, 42.99], [-5.95, 5.13, 42.61], [-5.94, 1.16, 42.61], [-8.49, 6.3, 42.35], [-3.59, 6.28, 41.84], [-5.2, 6.31, 41.81], [-8.7, 6.3, 40.75], [-1.36, 6.32, 40.72], [-5.41, 6.31, 40.21], [-3.51, 4.31, 39.9], [-3.49, 1.96, 39.92], [-3.17, 6.3, 39.6], [-6.67, 6.31, 38.52], [-1.86, 5.13, 38.21], [-1.87, 1.16, 38.2], [-4.44, 6.3, 37.91], [-8.49, 6.28, 37.4], [-1.14, 6.31, 37.37], [-4.65, 6.3, 36.31], [-6.26, 6.32, 36.28], [-1.36, 6.31, 35.77], [-3.94, 1.15, 35.46], [-3.91, 5.12, 35.49], [-8.07, 6.3, 35.16], [-2.62, 6.31, 34.08], [-6.76, 5.13, 33.77], [-6.77, 1.16, 33.76], [-0.38, 6.3, 33.47], [-4.43, 6.28, 32.96], [-6.05, 6.31, 32.93], [-0.59, 6.3, 31.87], [-2.21, 6.32, 31.84], [-6.23, 6.29, 31.32], [-4.29, 4.32, 31.09], [-4.33, 1.95, 31.06], [-4.03, 6.29, 30.7], [-7.5, 6.31, 29.66], [-2.69, 5.11, 29.38], [-2.8, 1.14, 29.25], [-5.33, 6.22, 28.94], [-0.36, 0.05, 28.67], [-1.98, 6.28, 28.52], [-5.46, 0.02, 27.31], [-7.09, 0.07, 27.13], [-2.12, 6.14, 26.94], [-4.75, 1.29, 26.67], [-4.88, 5.22, 26.31], [-0.08, 6.28, 26.43], [-1.23, 3.14, 47.01], [-0.93, 5.06, 47.25], [-0.93, 1.22, 47.26], [-8.13, 3.14, 46.73], [-3.15, 3.14, 46.36], [-4.81, 3.14, 46.45], [-8.23, 3.14, 45.16], [-0.93, 3.13, 45.0], [-5.0, 3.15, 44.78], [-7.53, 4.32, 44.33], [-7.52, 1.96, 44.33], [-2.82, 3.14, 44.02], [-6.23, 3.14, 42.99], [-1.48, 1.96, 42.61], [-1.46, 4.32, 42.61], [-4.01, 3.14, 42.35], [-8.06, 3.12, 41.84], [-0.72, 3.14, 41.81], [-4.22, 3.14, 40.75], [-5.84, 3.16, 40.72], [-0.93, 3.15, 40.21], [-7.99, 1.15, 39.9], [-7.97, 5.12, 39.92], [-7.65, 3.14, 39.6], [-2.2, 3.14, 38.52], [-6.34, 1.96, 38.21], [-6.35, 4.32, 38.2], [-8.91, 3.14, 37.91], [-4.01, 3.12, 37.4], [-5.62, 3.14, 37.37], [-0.17, 3.14, 36.31], [-1.78, 3.16, 36.28], [-5.83, 3.15, 35.77], [-8.41, 4.31, 35.46], [-8.39, 1.96, 35.49], [-3.59, 3.14, 35.16], [-7.1, 3.14, 34.08], [-2.29, 1.96, 33.77], [-2.3, 4.32, 33.76], [-4.86, 3.14, 33.47], [-8.91, 3.12, 32.96], [-1.57, 3.14, 32.93], [-5.07, 3.14, 31.87], [-6.68, 3.16, 31.84], [-1.76, 3.12, 31.33], [-8.76, 1.15, 31.08], [-8.81, 5.12, 31.06], [-8.5, 3.13, 30.7], [-3.01, 3.12, 29.66], [-7.17, 1.96, 29.29], [-7.28, 4.33, 29.26], [-0.79, 3.03, 28.99], [-4.85, 3.25, 28.7], [-6.46, 3.17, 28.48], [-0.93, 3.11, 27.36], [-2.57, 3.23, 27.32], [-6.55, 3.18, 26.88], [-0.17, 4.31, 26.64], [-0.5, 1.92, 26.37], [-4.44, 3.26, 26.51]], "relaxed_positions_A": [[-2.24, 1.49, 6.5], [-2.23, 4.84, 6.5], [-4.48, 6.33, 6.78], [-4.48, 4.73, 8.83], [-4.48, 1.6, 8.83], [-2.24, 3.17, 8.69], [-2.24, 1.58, 11.04], [-2.24, 4.75, 11.04], [-4.48, 0.0, 11.04], [-4.48, 4.75, 13.28], [-4.48, 1.58, 13.28], [-2.24, 3.17, 13.28], [-2.24, 1.58, 15.52], [-2.24, 4.75, 15.52], [-4.48, 0.0, 15.52], [-4.48, 4.75, 17.76], [-4.48, 1.58, 17.76], [-2.24, 3.17, 17.76], [-2.21, 1.56, 19.93], [-2.26, 4.79, 19.94], [-4.5, 6.32, 20.11], [-4.43, 4.59, 22.41], [-4.44, 1.75, 22.2], [-2.16, 3.19, 21.96], [-3.09, 0.58, 24.9], [-1.68, 3.69, 24.47], [-4.25, 3.03, 24.59], [-6.71, 1.49, 6.5], [-6.71, 4.84, 6.5], [-0.0, 6.33, 6.78], [-8.95, 4.73, 8.83], [-0.0, 1.6, 8.83], [-6.72, 3.17, 8.69], [-6.72, 1.58, 11.04], [-6.72, 4.75, 11.04], [0.0, 0.0, 11.04], [0.0, 4.75, 13.28], [0.0, 1.58, 13.28], [-6.72, 3.17, 13.28], [-6.72, 1.58, 15.52], [-6.72, 4.75, 15.52], [0.0, 0.0, 15.52], [0.0, 4.75, 17.76], [0.0, 1.58, 17.76], [-6.72, 3.17, 17.76], [-6.75, 1.58, 20.03], [-6.67, 4.74, 20.01], [-8.92, 0.01, 19.97], [-8.93, 4.75, 22.09], [-0.07, 1.54, 22.29], [-6.81, 3.14, 22.26], [-6.81, 1.66, 24.78], [-6.91, 4.53, 24.71], [-8.96, 6.18, 24.45], [-5.71, 6.3, 47.02], [-5.41, 1.89, 47.25], [-5.41, 4.38, 47.26], [-3.65, 6.3, 46.73], [-7.63, 6.3, 46.36], [-0.34, 6.3, 46.45], [-3.76, 6.3, 45.17], [-5.41, 6.3, 45.0], [-0.53, 6.31, 44.78], [-3.06, 1.15, 44.33], [-3.05, 5.12, 44.34], [-7.3, 6.3, 44.02], [-1.76, 6.31, 42.99], [-5.96, 5.13, 42.62], [-5.95, 1.16, 42.62], [-8.49, 6.3, 42.35], [-3.59, 6.28, 41.84], [-5.2, 6.31, 41.81], [-8.71, 6.3, 40.75], [-1.36, 6.32, 40.72], [-5.41, 6.31, 40.21], [-3.52, 4.31, 39.9], [-3.49, 1.96, 39.93], [-3.18, 6.3, 39.6], [-6.68, 6.31, 38.52], [-1.87, 5.13, 38.22], [-1.88, 1.16, 38.2], [-4.44, 6.3, 37.91], [-8.49, 6.28, 37.4], [-1.15, 6.31, 37.37], [-4.65, 6.3, 36.31], [-6.26, 6.32, 36.28], [-1.36, 6.31, 35.77], [-3.94, 1.15, 35.46], [-3.92, 5.12, 35.49], [-8.08, 6.3, 35.17], [-2.63, 6.31, 34.08], [-6.77, 5.13, 33.78], [-6.78, 1.16, 33.76], [-0.39, 6.3, 33.47], [-4.44, 6.28, 32.97], [-6.05, 6.31, 32.94], [-0.6, 6.3, 31.87], [-2.21, 6.32, 31.84], [-6.24, 6.29, 31.33], [-4.3, 4.32, 31.1], [-4.33, 1.95, 31.06], [-4.03, 6.29, 30.7], [-7.5, 6.31, 29.67], [-2.69, 5.11, 29.38], [-2.8, 1.14, 29.26], [-5.34, 6.22, 28.93], [-0.36, 0.05, 28.67], [-1.97, 6.28, 28.52], [-5.46, 0.02, 27.31], [-7.09, 0.07, 27.1], [-2.12, 6.15, 26.94], [-4.74, 1.29, 26.68], [-4.87, 5.22, 26.31], [-0.08, 6.29, 26.42], [-1.23, 3.14, 47.02], [-0.93, 5.05, 47.25], [-0.93, 1.22, 47.26], [-8.13, 3.14, 46.73], [-3.16, 3.13, 46.36], [-4.81, 3.14, 46.45], [-8.23, 3.14, 45.17], [-0.93, 3.13, 45.0], [-5.01, 3.14, 44.78], [-7.54, 4.32, 44.33], [-7.52, 1.96, 44.34], [-2.82, 3.14, 44.02], [-6.23, 3.14, 42.99], [-1.48, 1.96, 42.62], [-1.47, 4.32, 42.62], [-4.02, 3.14, 42.35], [-8.07, 3.11, 41.84], [-0.73, 3.14, 41.81], [-4.23, 3.14, 40.75], [-5.84, 3.15, 40.72], [-0.94, 3.15, 40.21], [-8.0, 1.15, 39.9], [-7.97, 5.12, 39.93], [-7.65, 3.14, 39.6], [-2.2, 3.14, 38.52], [-6.34, 1.96, 38.22], [-6.36, 4.32, 38.2], [-8.92, 3.14, 37.91], [-4.01, 3.11, 37.4], [-5.63, 3.14, 37.37], [-0.18, 3.14, 36.31], [-1.79, 3.15, 36.28], [-5.84, 3.15, 35.77], [-8.42, 4.31, 35.46], [-8.39, 1.96, 35.49], [-3.6, 3.14, 35.17], [-7.1, 3.14, 34.08], [-2.29, 1.96, 33.78], [-2.3, 4.32, 33.76], [-4.86, 3.14, 33.47], [-8.92, 3.11, 32.97], [-1.57, 3.14, 32.94], [-5.08, 3.14, 31.87], [-6.69, 3.15, 31.84], [-1.76, 3.12, 31.33], [-8.76, 1.15, 31.09], [-8.81, 5.11, 31.07], [-8.5, 3.13, 30.7], [-3.02, 3.12, 29.67], [-7.17, 1.96, 29.29], [-7.28, 4.33, 29.27], [-0.79, 3.03, 28.99], [-4.85, 3.25, 28.7], [-6.46, 3.17, 28.48], [-0.92, 3.11, 27.37], [-2.56, 3.23, 27.31], [-6.55, 3.18, 26.88], [-0.17, 4.32, 26.65], [-0.49, 1.92, 26.37], [-4.43, 3.26, 26.5]], "largest_force_eV_per_A": 0.033}, "notes_on_the_results": {"warnings": ["The joined cell has rearranged, moving an atom of O in K₂O by 3.3 Å, and another search could end elsewhere."]}, "run_times": ["structure search with the learned potential PET-MAD and D3 (174 atoms): 912 s on 16 vCPUs (AMD EPYC).", "r²SCAN+rVV10 potentials and edges of a bulk crystal in our DFT code, 2 runs (3 to 12 atoms): 7 to 8 s each on 16 vCPUs (AMD EPYC).", "HSE06 band edges of a bulk crystal in our DFT code, 2 runs (3 to 12 atoms): 5 to 29 s each on 16 vCPUs (AMD EPYC, Intel Xeon).", "r²SCAN+rVV10 relaxation of a slab in our DFT code, 3 runs (54 to 174 atoms): 39 to 485 s each on 16 vCPUs (AMD EPYC, Intel Xeon).", "r²SCAN+rVV10 single point of a slab in our DFT code, 3 runs (54 to 174 atoms): 43 to 267 s each on 16 vCPUs (AMD EPYC, Intel Xeon)."]}